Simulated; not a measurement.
{"material": "I-42d MgSiAs₂(001) on I-42m Cu₂CdGeSe₄(001)", "family": "junctions of semiconductors and insulators", "design": {"substrate": "Cu2CdGeSe4", "film": "MgSiAs2", "fit": 1}, "method": "One abrupt interface between two stoichiometric slabs in vacuum, at 0 K, with the film strained to the substrate. Indices are on the axes of each space group's standard setting. Each crystal was relaxed beforehand in r²SCAN+rVV10 in VASP. The learned potential PET-MAD ranked its faces and endings, and with D3 chose the arrangement, and but for magnetic metals and some other magnets set the film's thinning and inner displacements and each slab's far face, which DFT holds as they are. r²SCAN+rVV10 in our DFT code (PAW, 480 eV, dipole correction) relaxed up to 6 Å on each side of the interface, and the same atoms of each slab alone, for up to three pairs of endings. The values are those of the pair with the highest work of separation less the cost of its two cuts, which is the potential's less what the bare slabs gain in DFT. Band edges are those of the unstrained bulk crystals in HSE06, plus any spin–orbit shift from r²SCAN in VASP, lined up by the atoms' potentials in each slab's middle, and followed to the interface along any field there.", "check_against_measurements": {"summary": "The valence offsets were compared with published measurements on 103 pairs, whatever face was measured, and the conduction offsets on 40, many of them derived from measured gaps. They were 0.91 and 0.93 eV off (root mean square). Half of the valence offsets were within 0.38 eV, but 19 missed by over 1 eV, and the worst by 3.9 eV. Sorted afterwards, those with a face that is said to be made neutral by a partly filled plane, or with a warning of a field, did no better than predicting no change, and those with a gap of over 6 eV were about 1.2 eV off. The work and the dipole are unchecked. About a fifth of the library was added after this comparison: most of its magnets, ordered alloys and semimetals, every crystal of over 24 atoms, and those with Pr, Nd or a noble gas.", "properties": {"valence offset": {"bar": "missed, with a mean error in a change of 0.92 eV, against a bar of 0.35 and 1.76 for predicting no change", "least_change_taken_as_resolved": "0.95 eV"}, "conduction offset": {"bar": "missed, with a mean error in a change of 0.70 eV, against a bar of 0.35 and 1.42 for predicting no change", "least_change_taken_as_resolved": "0.95 eV"}}}, "warnings": ["Nothing tests how far the two crystals would react in time, or whether this interface could be grown. Other faces, endings or oxygen contents can give very different values."], "caution": "Some of these results are doubtful; see the notes after them.", "substrate": {"formula": "Cu2CdGeSe4", "space_group": "I-42m", "lattice_lengths_A": [5.754, 5.754, 11.037], "face": "(001)", "cells_in_the_ending": 1, "outer_planes_before_relaxing": "Cu, Se₂ at 1.3 Å, CdGe at 2.8 Å (the cut goes through a plane of Cu₂, and leaves it partly filled, with Cu)", "on_the_relaxed_bare_face": "each element's outermost atom lies at a depth of 0.0 Å for Cu, 0.1 Å for Se, 1.5 Å for Cd and 1.6 Å for Ge", "hse06_gap_eV": 0.83, "r2scan_rvv10_gap_without_spin_orbit_coupling_eV": 0.17, "spin_orbit_coupling_included": true, "bare_ionisation_energy_eV": 5.3, "bare_electron_affinity_eV": 4.47}, "film": {"formula": "MgSiAs2", "space_group": "I-42d", "lattice_lengths_A": [5.901, 5.901, 10.67], "face": "(001)", "cells_in_the_ending": 1, "outer_planes_before_relaxing": "As, MgSi at 1.3 Å, As₂ at 2.7 Å (the cut goes through a plane of As₂, and leaves it partly filled, with As)", "on_the_relaxed_bare_face": "each element's outermost atom lies at a depth of 0.0 Å for As, 1.2 Å for Mg and 1.7 Å for Si", "note": "The lattice lengths are the unstrained crystal's, and the bare levels the strained film's.", "hse06_gap_eV": 1.76, "r2scan_rvv10_gap_without_spin_orbit_coupling_eV": 1.47, "spin_orbit_coupling_included": true, "bare_ionisation_energy_eV": 5.74, "bare_electron_affinity_eV": 3.98}, "fit": "1 cell of MgSiAs₂(001) on 1 of Cu₂CdGeSe₄(001), with [100] along [100], in 33.1 Å² and 68 atoms; the film is strained by −2.5% and −2.5% in the plane and +3.4% along its normal", "values": {"valence_offset_eV": 0.65, "conduction_offset_eV": 1.57, "work_of_separation_J_per_m2": 0.79, "shortest_distance_across_A": 2.29, "interface_dipole_eV": 1.09, "alignment": "staggered (type II), with the lower conduction edge in Cu₂CdGeSe₄ and the higher valence edge in MgSiAs₂"}, "standard_errors": {"valence_offset_eV": 0.2, "conduction_offset_eV": 0.2, "interface_dipole_eV": 0.2}, "definitions": {"valence_offset_eV": "The film's valence edge less the substrate's.", "conduction_offset_eV": "The film's conduction edge less the substrate's.", "work_of_separation_J_per_m2": "The energy to part the interface into two relaxed slabs, with the film still strained.", "shortest_distance_across_A": "The shortest distance between an atom of the substrate and one of the film.", "interface_dipole_eV": "How far joining raises the film's levels against the substrate's, from where a common vacuum level puts them.", "standard_errors": "Rough allowances for tied endings, a field in a slab, charge in r²SCAN's bands or a semimetal's gap on the k-mesh. They aren't statistical, and leave out the method's own error."}, "search": ["the learned potential PET-MAD, with D3's dispersion, relaxed 32 placings, and has a work of separation of 0.78 J/m² for this one", "Cu₂CdGeSe₄ ends, before relaxing and in one cell of its face, in Cu, Se₂ at 1.3 Å, CdGe at 2.8 Å (the cut goes through a plane of Cu₂, and leaves it partly filled, with Cu)", "MgSiAs₂ ends, before relaxing and in one cell of its face, in As, MgSi at 1.3 Å, As₂ at 2.7 Å (the cut goes through a plane of As₂, and leaves it partly filled, with As)"], "other_endings": [], "bonding": "shortest distance across 2.29 Å (Si–Cu, the film's atom first); contacts within 1.17 times their covalent radii and 0.7 Å of both atoms' shortest: Si–Cu 3.0 per nm² at 2.29 Å, As–Se 3.0 per nm² at 2.44 Å, As–Cu 3.0 per nm² at 2.45 Å, Mg–Cu 3.0 per nm² at 2.72 Å, Mg–Se 3.0 per nm² at 2.95 Å", "structure": {"cell_A": [[5.754, 0.0, 0.0], [0.0, 5.754, 0.0], [0.0, 0.0, 60.48]], "symbols": "Cu Se Se Cd Ge Se Se Cu Cu Se Se Cd Ge Se Se Cu Cu Se Se Cd Ge Se Se Cu Cu Se Se Cd Ge Se Se Cu As Mg Si As As Mg Si As As Mg Si As As Mg Si As As Mg Si As As Mg Si As As Mg Si As As Mg Si As As Mg Si As", "substrate_atoms": 32, "positions_from_the_learned_potential_A": [[2.88, 0.01, 7.13], [1.17, 4.33, 7.18], [4.6, 1.44, 7.18], [2.87, 2.88, 8.64], [5.75, 5.75, 8.71], [4.41, 4.42, 10.2], [1.34, 1.33, 10.2], [5.75, 2.88, 11.45], [2.88, 5.75, 11.45], [4.2, 1.55, 12.71], [1.55, 4.2, 12.71], [0.0, 0.0, 14.21], [2.88, 2.88, 14.21], [1.55, 1.55, 15.7], [4.2, 4.2, 15.7], [2.88, 0.0, 16.97], [0.0, 2.88, 16.97], [1.33, 4.43, 18.23], [4.43, 1.33, 18.23], [2.88, 2.88, 19.72], [0.0, 0.0, 19.72], [4.43, 4.43, 21.22], [1.33, 1.33, 21.22], [5.73, 2.85, 22.47], [2.92, 0.05, 22.48], [4.27, 1.52, 23.81], [1.57, 4.19, 23.68], [0.03, 5.57, 25.28], [2.86, 2.87, 25.2], [1.24, 1.79, 26.63], [3.96, 4.35, 26.74], [4.61, 2.75, 28.38], [1.2, 3.9, 53.35], [3.24, 4.67, 52.0], [0.89, 2.6, 51.62], [4.84, 3.39, 50.41], [2.11, 0.89, 50.56], [0.57, 5.1, 49.14], [3.44, 2.11, 49.02], [4.7, 0.69, 47.66], [2.16, 3.59, 47.71], [0.57, 2.13, 46.31], [3.45, 5.0, 46.32], [2.01, 0.49, 44.94], [4.88, 3.76, 44.93], [3.44, 2.13, 43.55], [0.57, 5.0, 43.56], [1.81, 3.57, 42.18], [5.08, 0.68, 42.18], [3.45, 5.0, 40.8], [0.57, 2.13, 40.8], [4.89, 3.37, 39.42], [2.01, 0.88, 39.42], [0.57, 5.0, 38.04], [3.45, 2.13, 38.04], [4.69, 0.69, 36.66], [2.2, 3.56, 36.66], [0.57, 2.13, 35.28], [3.45, 5.0, 35.29], [2.03, 0.53, 33.92], [4.88, 3.75, 33.91], [3.51, 2.07, 32.46], [0.57, 5.02, 32.58], [1.84, 3.61, 31.23], [5.1, 0.56, 31.04], [3.38, 4.89, 29.53], [0.52, 2.25, 29.85], [2.52, 1.49, 28.68]], "relaxed_positions_A": [[2.88, 0.01, 7.13], [1.17, 4.33, 7.18], [4.6, 1.44, 7.18], [2.87, 2.88, 8.64], [5.75, 5.75, 8.71], [4.41, 4.42, 10.2], [1.34, 1.33, 10.2], [5.75, 2.88, 11.45], [2.88, 5.75, 11.45], [4.2, 1.55, 12.71], [1.55, 4.2, 12.71], [0.0, 0.0, 14.21], [2.88, 2.88, 14.21], [1.55, 1.55, 15.7], [4.2, 4.2, 15.7], [2.88, 0.0, 16.97], [0.0, 2.88, 16.97], [1.33, 4.43, 18.23], [4.43, 1.33, 18.23], [2.88, 2.88, 19.72], [0.0, 0.0, 19.72], [4.43, 4.43, 21.22], [1.33, 1.33, 21.22], [5.72, 2.85, 22.47], [2.92, 0.06, 22.48], [4.27, 1.51, 23.8], [1.58, 4.18, 23.65], [0.05, 5.54, 25.27], [2.86, 2.87, 25.21], [1.22, 1.77, 26.62], [3.95, 4.36, 26.74], [4.57, 2.76, 28.38], [1.21, 3.91, 53.39], [3.25, 4.68, 52.03], [0.89, 2.6, 51.66], [4.85, 3.39, 50.45], [2.12, 0.9, 50.6], [0.57, 5.1, 49.18], [3.45, 2.11, 49.05], [4.7, 0.7, 47.7], [2.17, 3.6, 47.75], [0.57, 2.13, 46.35], [3.45, 5.0, 46.35], [2.01, 0.49, 44.97], [4.89, 3.76, 44.97], [3.45, 2.13, 43.59], [0.57, 5.01, 43.6], [1.81, 3.57, 42.21], [5.09, 0.69, 42.21], [3.45, 5.01, 40.83], [0.57, 2.13, 40.84], [4.89, 3.37, 39.46], [2.01, 0.89, 39.46], [0.57, 5.01, 38.08], [3.45, 2.13, 38.08], [4.69, 0.69, 36.7], [2.21, 3.56, 36.7], [0.57, 2.13, 35.32], [3.45, 5.0, 35.32], [2.03, 0.53, 33.95], [4.89, 3.75, 33.94], [3.52, 2.07, 32.5], [0.58, 5.03, 32.61], [1.85, 3.61, 31.24], [5.12, 0.58, 31.06], [3.41, 4.9, 29.59], [0.5, 2.28, 29.85], [2.5, 1.49, 28.68]], "largest_force_eV_per_A": 0.028}, "notes_on_the_results": {"known_limit": "Our DFT code often warns that a k-mesh, which is shifted off Γ, lacks the crystal's symmetry. For 107 bulk crystals with that warning, the HSE06 gaps were within 0.1 eV of VASP's. Its effect on the slabs is untested. ", "warnings": ["Cu₂CdGeSe₄'s bare levels, and so the dipole, are those of its partly filled plane, and may be far from a real surface's. So may the line-up, where the crystals hardly bond.", "MgSiAs₂'s bare levels, and so the dipole, are those of its partly filled plane, and may be far from a real surface's. So may the line-up, where the crystals hardly bond.", "In r²SCAN's narrower gaps the two crystals' bands overlap, so charge that passes between them may make the offsets too small.", "The joined cell has rearranged, moving an atom of Cu in Cu₂CdGeSe₄ by 1.3 Å, and another search could end elsewhere.", "The crystals have begun to react or mix, and the values include that. These atoms have lost at least half of their shortest bonds to their own crystal, and are bonded to the other: 1 Cu of Cu₂CdGeSe₄ (from Se to Si)."]}, "run_times": ["structure search with the learned potential PET-MAD and D3 (68 atoms): 225 s on 16 vCPUs (Intel Xeon).", "r²SCAN+rVV10 potentials and edges of a bulk crystal in our DFT code, 2 runs (8 atoms): 14 to 15 s each on 16 vCPUs (AMD EPYC, Intel Xeon).", "HSE06 band edges of a bulk crystal in our DFT code, 2 runs (8 atoms): 16 to 19 s each on 16 vCPUs (AMD EPYC).", "r²SCAN+rVV10 relaxation of a slab in our DFT code, 3 runs (32 to 68 atoms): 54 to 430 s each on 16 vCPUs (AMD EPYC, Intel Xeon).", "r²SCAN+rVV10 single point of a slab in our DFT code, 3 runs (32 to 68 atoms): 18 to 128 s each on 16 vCPUs (AMD EPYC, Intel Xeon)."]}